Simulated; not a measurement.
{"reaction": "Ir(CH2CHCHCH2)Cp + CH3OH → Ir(CH2CHCHCH2)(CH3O) + CpH", "what": "Protolysis in the gas: the CH3O of CH3OH takes the place of Cp on Ir, and that leaves with its H.", "abbreviations": {"CpH": "cyclopentadiene, C5H6", "Cp": "cyclopentadienyl, C5H5", "CH2CHCHCH2": "butadiene"}, "about": "One reaction of two uncharged molecules in the gas. The first is a precursor for atomic layer or chemical vapour deposition, a fragment of one or the product of its earlier exchanges, and the other a co-reactant, etchant, by-product or radical that it may meet. Such reactions run where doses overlap, and are only analogues of those on a surface. The reaction was listed by rule, so the same pair may react faster in another way, and its molecules may never have been made. Each is taken as a monomer, though some, such as BH3 and many of Al's, dimerise. Formulas show which atoms are joined, and no multiple bonds.", "method": {"program": "PySCF 2.15.1, in Gaussian basis sets with density fitting. Elements beyond Kr have scalar-relativistic core potentials, and lighter ones no relativity.", "search": "The learned potential OrbMol-v2 searched each molecule's shapes, conformers and spins. It sought the path from random guesses with the bonds half made, and by drawing the free molecules together, and followed each saddle down on both sides. Isomers of one complex are taken to interconvert freely.", "structures": "The lowest few forms of each molecule and the lowest path's saddles were relaxed in ωB97X-D3(BJ), in def2-TZVP with def2-SVP on C and H. So were that path's intermediates, and the reactants' complex and the deepest one where the potential binds them by over 34 kJ/mol, in one whole spin. That functional also gave the harmonic vibrations (by finite differences), the dipoles, the Mayer bond orders and the Hirshfeld charges, whose free atoms are spherical, spin-restricted Hartree–Fock ones.", "energies": "Single points on those structures in def2-TZVPD, with no counterpoise correction. ωB97M-V is the main method, and each molecule has the spin that is lowest in it. Open shells are unrestricted, and so is a singlet saddle, pair's complex or molecule with a partly filled d shell, where ωB97X-D3(BJ) finds that lower. Those states were tested for stability only in that functional, from which the others start. The d⁰ molecules of Cr, Ru and Os were tested too, unless a doubt says otherwise, but are taken as open shells only where all four functionals prefer that by 8 kJ/mol or more, since exact exchange favours it. Other singlet molecules are restricted and untested. r²SCAN has no exact exchange, and usually puts barriers too low. Spin–orbit coupling is left out, but for the levels of free O, OH and halogen atoms, which are from separate first-order PBE0 runs in our DFT code.", "CCSD(T)": "On restricted Hartree–Fock orbitals with a frozen core, in def2-TZVPP, plus MP2's change on going to def2-QZVPP. It isn't extrapolated to a complete basis. Transition metals' outer s and p shells, and the d shells of Ga to Br and In to I, are correlated in these valence bases with no counterpoise correction, which overbinds their saddles and complexes (by up to 26 kJ/mol, or 39%, in a few tests in MP2).", "thermal_terms": "Ideal gases at 1 bar, of rigid rotors with unscaled harmonic vibrations, each in one conformer. The entropy of modes under about 100 cm⁻¹ is damped by Grimme's formula. All the methods share these terms.", "rates": "Transition-state theory from the free reactants over each saddle, with Eckart's tunnelling. That is in series with their meeting, as hard spheres 5 Å across, and with the products' parting, by detailed balance with such a meeting (or for a single product, with its falling apart at kT/h). They're forward rates, in the limit of high pressure, with any complex in a steady state. An error of 10 kJ/mol changes one eightfold at 300 °C. The shared entropies' error can be tenfold too, and isn't in the spread."}, "known_errors": ["Against measurements on small molecules, ωB97M-V missed three of our five marks. Its reaction enthalpies are off by 7 kJ/mol on average (8%) in 27 cases with no transition metal, which passed, and by 20 (24%) in 14 with one, which missed. Its 16 rates of abstraction are off threefold on average, which passed. Its 12 other rates are off twentyfold, and their changes between like cases by 106%, which missed. The worst are its only two of transition metals: Ti(NMe2)4 with NH3 is ten million times too slow, for no known reason, and Fe(CO)4 with H2, which changes spin, 20,000 times too fast. Its 20 activation energies are off by 7 kJ/mol (42%), which missed. In that order CCSD(T), which lacks that Ti case, is off by 6%, 16%, elevenfold, eightfold and 21%. Four more cases have no calculated rate. Nearly all the rates are of silanes and germanes, and none is of Mo, W, Ru, Rh or Ir, nor of an exchange between centres, a silylation, an addition to an oxo or a transfer of O.", "In 47 random cases with a rate, most of them small, a separate search from other random starts gave one over ten times higher in 1 (2%), by 300,000 times, and over ten times lower in 2.", "DFT refines only the potential's lowest saddle for a stage, unless that fails. "], "molecules": {"Ir(CH2CHCHCH2)Cp": {"spin": "singlet", "reacting_bonds": ["Ir–C 2.19 Å, order 0.49; summed over that group's 5 donor atoms, 2.16"], "charges_e": ["Ir +0.15"], "dipole_D": 1.31, "symmetry_number": 1}, "CH3OH": {"spin": "singlet", "reacting_bonds": ["H–O 0.96 Å, order 0.98"], "dipole_D": 1.78, "symmetry_number": 1}, "Ir(CH2CHCHCH2)(CH3O)": {"spin": "singlet", "reacting_bonds": ["Ir–O 1.87 Å, order 0.93"], "charges_e": ["Ir +0.21"], "dipole_D": 1.43, "symmetry_number": 1}, "CpH": {"spin": "singlet", "reacting_bonds": ["H–C 1.11 Å, order 0.92"], "dipole_D": 0.49, "symmetry_number": 2}}, "reaction_enthalpy_at_298_K_kJ_mol": {"ωB97M-V": 181.1, "PW6B95-D3(BJ)": 176.6, "PBE0-D3(BJ)": 175.8, "r²SCAN-D4": 152.5, "CCSD(T)": 181.2, "range": "28.7 kJ/mol, 17% of their mean size", "signs": "agree"}, "of_which_zero_point_kJ_mol": -3.5, "reaction_entropy_at_298_K_J_mol_K": 27.0, "ωB97M-V_reaction_free_energy_at_1_bar_kJ_mol": {"100 °C": 171.4, "200 °C": 169.4, "300 °C": 167.6, "400 °C": 165.8}, "paths": [{"whole_spin": "singlet", "tries": 208, "path": "The lowest found. A lower one may exist.", "stages": [{"saddle_between": "the reactants' complex and the products' complex, by descents on the potential, whose saddle is like this one", "imaginary_mode_cm-1": "1290i", "enthalpy_over_the_free_reactants_at_298_K_kJ_mol": {"ωB97M-V": 146.3, "PW6B95-D3(BJ)": 148.4, "PBE0-D3(BJ)": 131.1, "r²SCAN-D4": 105.6, "range": "42.8 kJ/mol, 32% of their mean size", "signs": "agree"}, "of_which_zero_point_kJ_mol": -10.7, "entropy_at_298_K_J_mol_K": -158.2, "parting": ["Ir–C 2.32 Å, order 0.42; summed over that group's 5 donor atoms, 0.94", "H–O 1.21 Å, order 0.41"], "forming": ["Ir–O 2.03 Å, order 0.50", "H–C 1.39 Å, order 0.50"], "charge_on_the_first_reactants_atoms_e": -0.02, "structure_Å": "Ir 0.00 0.00 0.00; C 0.60 0.46 -1.94; H -0.10 0.07 -2.68; H 1.65 0.29 -2.21; C 0.32 1.67 -1.22; H 1.08 2.41 -0.97; C -0.98 1.75 -0.61; H -1.17 2.55 0.12; C -1.87 0.66 -0.79; H -2.77 0.64 -0.17; H -2.01 0.21 -1.78; C 1.66 -1.67 2.04; H 1.82 -2.71 2.34; C 1.90 -0.53 2.89; H 1.79 -0.54 3.98; C 2.16 0.58 2.12; H 2.31 1.60 2.49; C 2.19 0.19 0.73; H 2.65 0.77 -0.06; C 1.90 -1.20 0.67; H 2.10 -1.85 -0.18; C -2.01 -1.23 2.01; H -2.23 -0.22 2.37; H -2.79 -1.55 1.30; H -2.01 -1.92 2.87; O -0.74 -1.29 1.38; H 0.27 -1.59 1.96"}], "lowest_complexes_found": [{"what": "the products' complex", "enthalpy_over_the_free_reactants_at_298_K_kJ_mol": {"ωB97M-V": 86.9, "PW6B95-D3(BJ)": 90.6, "PBE0-D3(BJ)": 79.2, "r²SCAN-D4": 51.8, "range": "38.8 kJ/mol, 50% of their mean size", "signs": "agree"}, "entropy_at_298_K_J_mol_K": -160.3, "parting": ["Ir–C 2.19 Å, order 0.59; summed over that group's 5 donor atoms, 1.16", "H–O 4.84 Å, order 0.00"], "forming": ["Ir–O 1.94 Å, order 0.80", "H–C 1.11 Å, order 0.91"], "charge_on_the_first_reactants_atoms_e": 0.17}]}], "rates": {"°C": [100, 200, 300, 400], "log10_rate_constant_cm3_per_molecule_and_s": {"ωB97M-V": [-35.2, -30.8, -27.8, -25.7], "PW6B95-D3(BJ)": [-35.5, -31.0, -28.0, -25.9], "PBE0-D3(BJ)": [-33.3, -29.1, -26.4, -24.6], "r²SCAN-D4": [-29.8, -26.3, -24.1, -22.6], "range": [5.7, 4.7, 3.9, 3.3]}, "ωB97M-V_log10_chance_per_collision": [-25.8, -21.4, -18.5, -16.5], "ωB97M-V_limited_at_300_°C_by": "a saddle", "ωB97M-V_tunnelling_factor_at_the_highest_saddle": [1.0, 1.0, 1.0, 1.0]}, "run_times": ["search over shapes, conformers and spins, with the learned potential OrbMol-v2, 4 runs (6 to 21 atoms): 12 to 171 s each on 4 vCPUs (AMD EPYC).", "ωB97X-D3(BJ) relaxations and vibrations, and single points in four functionals, in PySCF, 2 runs (16 to 21 atoms): 622 to 1,372 s each on 8 vCPUs (AMD EPYC).", "ωB97X-D3(BJ) relaxations and vibrations, and single points in four functionals, in PySCF, 2 runs (6 to 11 atoms): 31 to 154 s each on 4 vCPUs (AMD EPYC).", "search for a reaction's path, with the learned potential OrbMol-v2, 2 runs (27 atoms): 1,311 to 2,099 s each on 16 vCPUs (AMD EPYC, Intel Xeon).", "ωB97X-D3(BJ) saddle search and vibrations, and single points in four functionals, in PySCF (27 atoms): 3,350 s on 8 vCPUs (AMD EPYC).", "ωB97X-D3(BJ) relaxation of a complex, its vibrations, and single points in four functionals, in PySCF (27 atoms): 4,166 s on 8 vCPUs (AMD EPYC).", "CCSD(T) in a triple-zeta basis, and MP2 in that and a quadruple-zeta one, in PySCF (21 atoms): 8,055 s on 32 vCPUs (Intel Xeon).", "CCSD(T) in a triple-zeta basis, and MP2 in that and a quadruple-zeta one, in PySCF (6 atoms): 21 s on 4 vCPUs (AMD EPYC).", "CCSD(T) in a triple-zeta basis, and MP2 in that and a quadruple-zeta one, in PySCF (16 atoms): 4,017 s on 16 vCPUs (AMD EPYC).", "CCSD(T) in a triple-zeta basis, and MP2 in that and a quadruple-zeta one, in PySCF (11 atoms): 295 s on 8 vCPUs (AMD EPYC)."]}